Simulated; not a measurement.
{"property": "structure and energy of a dislocation's core", "host": "Ge", "host_structure": "diamond-cubic", "dislocation": "90° Shockley partial", "burgers_vector": "1/6⟨112⟩, 2.32 Å long", "line": "⟨110⟩", "glide_plane": "{111}", "form": "glide set, with the single-period reconstruction", "series": "The 90° Shockley partial by host and by form, and the dislocations of Ge.", "cell": "A periodic cell of 288 atoms, 8.0 Å long along the line, has two straight dislocations of opposite sign, joined by a ribbon of intrinsic stacking fault. Each lies 20 Å from the nearest other, and the cell was strained to cancel its mean stress, except along the line.", "method": "Plane-wave PAW DFT, at 0 K, with no vibrations or spin–orbit coupling. Every run has a cutoff of 330 eV (the middle of its fade, and below the program's default for many elements), with the DFT code's larger frozen core for Ge, and Gaussian smearing of 0.01 eV. r²SCAN relaxed the structures, at its own lattice. The values in HSE06 and a dielectric-dependent r²SCAN hybrid (5.6% exact exchange, which is 1/ε∞ in r²SCAN) are single points on those. Each supercell's energy follows the DFT code's search for lower electronic states, magnetic ones included. Forces are under 0.005 eV/Å on a 1×1×2 k-mesh that is shifted by a quarter step. The final energies and bands are on Γ-centred meshes, of 1×1×6 in r²SCAN, and 1×1×4 in HSE06 and the dielectric-dependent r²SCAN hybrid.", "search": "Classical potentials, fitted to other crystals of this sort or to this one, relaxed 708 starts from elasticity, some after heating. DFT relaxed 3 of their low or well-known forms. The learned potential PET-MAD then relaxed 320 random leaps from the lowest, and DFT relaxed 1 of its other forms. Only neutral cells of this period were tried.", "definition": "Energies are for each Å of one dislocation, as the mean of the two. The excess is over the same atoms in the perfect crystal, and depends on this cell. The core's energy is that less the array's anisotropic elastic energy and the fault's, such that a lone dipole of width d along x has 2 E_core + 2 K ln(d/b) + γd. So it depends on the choice of b as the core's radius. The excess volume is the cell's over the crystal's for the same atoms, at the crystal's length along the line. Forms are compared by the core's energy, with r²SCAN's elastic and fault energies in every method.", "known_errors": "This kind of calculation missed its check against measurements. Only 4 of 11 HSE06 level depths were within a factor of 1.5 (median error 61%), and those of partials in CdTe, ZnSe and GaN, which charge each other in these cells, were 680–850% too deep. r²SCAN matched 9 of 11 imaged forms, no better than guessing, missing AlN's edge and GaN's mixed core. Two spacings in CdTe were 1% and 11% too wide. Energies and bond lengths are unchecked. For the lowest forms of 12 partials and Lomer dislocations, a cell with 1.8 times the atoms changed the core's energy by 0.005 eV/Å (2%) on average, and the array's HSE06 gap by 0.05 eV (5%). Split and metallic cores can change several times as much. In 19 random cases, twice as many leaps from another seed found a lower form twice, by up to 0.015 eV/Å (4%), and once missed the first search's, by 0.07 eV/Å (12%). In 58 tests of r²SCAN, PBEsol and RPBE on small cells, these settings gave forces within 0.5% of those at 600 eV with the default cores.", "excess_energy_eV_per_ang": {"r²SCAN": 0.528, "HSE06": 0.534, "dielectric-dependent r²SCAN hybrid": 0.54}, "agreement": "They span 0.012 eV/Å, or 2% of their mean size.", "in_r²SCAN": {"core_energy_eV_per_ang": 0.105, "elastic_energy_eV_per_ang": 0.374, "prefactor_K_eV_per_ang": 0.182, "fault_energy_mJ_per_m2": 76, "excess_volume_ang3_per_ang": 0.4, "crystal": {"lattice_ang": {"a": 5.678}, "stiffness_GPa": {"C11": 126, "C12": 44, "C44": 67}}}, "forms": {"energy_over_r²SCAN's_lowest_form_eV_per_ang": {"glide set, with the double-period reconstruction": {"r²SCAN": 0.0, "HSE06": 0.0, "dielectric-dependent r²SCAN hybrid": 0.0}, "glide set, with the single-period reconstruction": {"r²SCAN": 0.047, "HSE06": 0.05, "dielectric-dependent r²SCAN hybrid": 0.048}}, "agreement": "No method puts another form more than 0.005 eV/Å below r²SCAN's lowest.", "starts_that_gave_no_form_of_their_own": {"glide set, unreconstructed": "It became like the form: glide set, with the single-period reconstruction."}}, "Kohn_Sham_levels": {"about": "In eV above the perfect crystal's valence edge, as the potential at the atoms farthest from the cores places it, and at the mesh's k-points. Each lowest_empty_level includes any fall that r²SCAN finds on a mesh with 3×3 points across the line, which catches valleys away from Γ. They include the shifts from the array's strain and its fault. Where has_gap is false, bands overlap or are partly filled. bands has up to four filled and four empty ones that reach into the gap (in a magnetic cell each is one spin's), each as its lowest and highest level, its filling, and at its end nearest mid-gap its shares within 2.3 bonds of each core (where an even spread gives 0.13).", "r²SCAN": {"crystal's_gap": 0.34, "highest_filled_level": 0.02, "lowest_empty_level": 0.25, "has_gap": true}, "HSE06": {"crystal's_gap": 0.77, "highest_filled_level": 0.04, "lowest_empty_level": 0.61, "has_gap": true, "bands": [[0.62, 1.13, 0.0, 0.17, 0.17], [0.63, 1.13, 0.0, 0.38, 0.27], [0.64, 1.18, 0.0, 0.26, 0.38]]}, "dielectric-dependent r²SCAN hybrid": {"crystal's_gap": 0.59, "highest_filled_level": 0.03, "lowest_empty_level": 0.46, "has_gap": true}}, "structure_in_r²SCAN": {"about": "z is along the line, and y normal to {111}. The atoms nearest to a core are given as element, x, y and z in Å from its middle, and Löwdin charge in e (less the cell's mean). Atoms count as bonded within 1.2 times the crystal's bond.", "cell_ang": [[19.67, -19.74, -0.01], [21.95, 19.74, 0.0], [0.0, 0.0, 8.03]], "one of the two cores": {"period_ang": 4.02, "in_8.03_ang_of_line": {"rings_of_3_4_5_or_7_atoms": {"5": 2, "7": 6}, "atoms_without_their_four_usual_neighbours": {}}, "shortest_and_longest_bonds_ang": {"Ge–Ge": [2.4, 2.56]}, "least_and_greatest_bond_angle_deg": [96, 134], "least_and_greatest_Voronoi_volume_percent_over_the_crystal's": [-6.1, 7.0], "atoms": ["Ge -0.99 -0.75 5.51 -0.01", "Ge -1.00 -0.75 1.50 -0.01", "Ge 1.38 -0.73 0.55 -0.01", "Ge 1.38 -0.73 4.57 -0.01", "Ge -2.06 0.23 3.58 0.01", "Ge -2.06 0.23 7.60 0.01", "Ge 2.44 0.25 2.49 0.00", "Ge 2.44 0.25 6.51 0.00", "Ge -1.69 2.68 3.90 0.00", "Ge -1.69 2.68 7.92 0.00", "Ge 2.04 2.69 2.13 0.00", "Ge 2.04 2.69 6.14 0.00", "Ge -1.44 -3.13 5.88 -0.01", "Ge -1.44 -3.13 1.87 -0.01", "Ge 0.75 3.44 0.08 0.00", "Ge 0.75 3.44 4.09 0.00", "Ge 1.83 -3.11 0.12 -0.01", "Ge 1.83 -3.11 4.13 -0.01", "Ge -0.39 -4.01 3.90 0.00", "Ge -0.39 -4.01 7.92 0.00", "Ge -4.46 -0.50 3.75 0.00", "Ge -4.46 -0.50 7.77 0.00", "Ge -2.86 3.55 5.92 0.00", "Ge -2.86 3.55 1.90 0.00"]}}, "run_times": ["r²SCAN relaxations of a clean dipole's atoms and cell, in the DFT code, 3 runs (288 atoms): 370 to 455 s each on 16 vCPUs (AMD EPYC).", "r²SCAN band edges of a clean dipole, in the DFT code, 2 runs (288 atoms): 30 to 43 s each on 16 vCPUs (AMD EPYC).", "r²SCAN band edges of a clean dipole, in the DFT code (288 atoms): 18 s on one H200.", "r²SCAN single point of a clean dipole, with a search for lower electronic states, in the DFT code (288 atoms): 244 s on 16 vCPUs (AMD EPYC).", "HSE06 single point of a clean dipole, with a search for lower electronic states, in the DFT code (288 atoms): 29 s on one H200.", "dielectric-dependent r²SCAN hybrid single point of a clean dipole, with a search for lower electronic states, in the DFT code (288 atoms): 38 s on one H200.", "r²SCAN relaxations of the stacking fault alone, in the DFT code (12 atoms): 44 s on 8 vCPUs (AMD EPYC).", "a search for other forms of the cores, with the learned potential PET-MAD, 2 runs (288 atoms): 503 to 562 s each on 16 vCPUs (AMD EPYC).", "r²SCAN single point of the perfect supercell, with a search for lower electronic states, in the DFT code (288 atoms): 203 s on 16 vCPUs (AMD EPYC).", "HSE06 single point of the perfect supercell, with a search for lower electronic states, in the DFT code (288 atoms): 20 s on one H100.", "dielectric-dependent r²SCAN hybrid single point of the perfect supercell, with a search for lower electronic states, in the DFT code (288 atoms): 26 s on one H100."]}